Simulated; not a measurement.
{"series": "N replaced by 3 X (1.1 per nm², or 1/6 for each (1×1) cell of the unreconstructed face), on bare AlN(10-10)", "what_changes": "the halogen X", "about": "These values are gathered from the members' own records, and the series may have further members that aren't given here. A pair of members is compared in the methods that have both. The methods disagree on it if two put it in opposite orders, each by more than any stated margin, and it's otherwise too close to tell if one is within that margin. Signs are counted likewise. A percentage is null where the mean size is within the margin. Agreement between methods doesn't show that they're right.", "quantities": [{"quantity": "the mean energy of N(surface) + 3 HX(g) → 3 X(surface) + NH₃(g), in eV", "methods_and_checks": ["r²SCAN+rVV10, on the lowest structures that a search on learned potentials and DFT's relaxations found. A mean or a change counts from the starting surface. RPBE, rev-vdW-DF2 and HSE06 are single points on the r²SCAN+rVV10 structures and lattice, and of those only rev-vdW-DF2 has dispersion. The cell keeps the untreated lattice, so a modified layer can be strained. Energies have no zero-point, thermal or spin–orbit terms, and none is a barrier. These values haven't been checked against measurements."], "members": [{"member": "F", "note": "The added atoms lie on the surface, and break none of its back bonds. New bonds among the surface's own atoms: 1 Al–N.", "r²SCAN+rVV10": -7.07, "RPBE": -6.22, "rev-vdW-DF2": -6.53, "HSE06": -6.65}, {"member": "Cl", "note": "The added atoms lie on the surface, and break none of its back bonds. New bonds among the surface's own atoms: 1 Al–N.", "r²SCAN+rVV10": -5.47, "RPBE": -4.29, "rev-vdW-DF2": -4.99, "HSE06": -5.01}, {"member": "Br", "note": "The added atoms lie on the surface, and break none of its back bonds. New bonds among the surface's own atoms: 1 Al–N.", "r²SCAN+rVV10": -5.2, "RPBE": -3.92, "rev-vdW-DF2": -4.74, "HSE06": -4.69}], "agreement": {"margin": 0.03, "all methods": {"on_each_member's_sign": {"agree": 3, "disagree": 0}, "on_each_pair's_order": {"agree": 3, "disagree": 0}}, "RPBE against r²SCAN+rVV10": {"on_each_member's_sign": {"agree": 3, "disagree": 0}, "on_each_pair's_order": {"agree": 3, "disagree": 0}, "mean_difference": 1.1, "mean_absolute_difference_as_percent_of_the_mean_size": 18.7, "mean_absolute_difference_in_changes_between_members_as_percent_of_their_mean_size": 23.0}, "rev-vdW-DF2 against r²SCAN+rVV10": {"on_each_member's_sign": {"agree": 3, "disagree": 0}, "on_each_pair's_order": {"agree": 3, "disagree": 0}, "mean_difference": 0.493, "mean_absolute_difference_as_percent_of_the_mean_size": 8.3, "mean_absolute_difference_in_changes_between_members_as_percent_of_their_mean_size": 4.3}, "HSE06 against r²SCAN+rVV10": {"on_each_member's_sign": {"agree": 3, "disagree": 0}, "on_each_pair's_order": {"agree": 3, "disagree": 0}, "mean_difference": 0.463, "mean_absolute_difference_as_percent_of_the_mean_size": 7.8, "mean_absolute_difference_in_changes_between_members_as_percent_of_their_mean_size": 4.8}}}, {"quantity": "the rise of the vacuum level over the slab's inside, in eV", "methods_and_checks": ["r²SCAN+rVV10, on the lowest structures that a search on learned potentials and DFT's relaxations found. A mean or a change counts from the starting surface. RPBE, rev-vdW-DF2 and HSE06 are single points on the r²SCAN+rVV10 structures and lattice, and of those only rev-vdW-DF2 has dispersion. The cell keeps the untreated lattice, so a modified layer can be strained. Energies have no zero-point, thermal or spin–orbit terms, and none is a barrier. These values haven't been checked against measurements."], "members": [{"member": "F", "r²SCAN+rVV10": 1.21, "RPBE": 1.19, "rev-vdW-DF2": 1.16, "HSE06": 1.28}, {"member": "Cl", "r²SCAN+rVV10": 1.39, "RPBE": 1.38, "rev-vdW-DF2": 1.31, "HSE06": 1.47}, {"member": "Br", "r²SCAN+rVV10": 0.99, "RPBE": 0.97, "rev-vdW-DF2": 0.91, "HSE06": 1.07}], "agreement": {"margin": 0.03, "all methods": {"on_each_member's_sign": {"agree": 3, "disagree": 0}, "on_each_pair's_order": {"agree": 3, "disagree": 0}}, "RPBE against r²SCAN+rVV10": {"on_each_member's_sign": {"agree": 3, "disagree": 0}, "on_each_pair's_order": {"agree": 3, "disagree": 0}, "mean_difference": -0.0167, "mean_absolute_difference_as_percent_of_the_mean_size": 1.4, "mean_absolute_difference_in_changes_between_members_as_percent_of_their_mean_size": 2.5}, "rev-vdW-DF2 against r²SCAN+rVV10": {"on_each_member's_sign": {"agree": 3, "disagree": 0}, "on_each_pair's_order": {"agree": 3, "disagree": 0}, "mean_difference": -0.07, "mean_absolute_difference_as_percent_of_the_mean_size": 5.8, "mean_absolute_difference_in_changes_between_members_as_percent_of_their_mean_size": 7.5}, "HSE06 against r²SCAN+rVV10": {"on_each_member's_sign": {"agree": 3, "disagree": 0}, "on_each_pair's_order": {"agree": 3, "disagree": 0}, "mean_difference": 0.0767, "mean_absolute_difference_as_percent_of_the_mean_size": 6.4, "mean_absolute_difference_in_changes_between_members_as_percent_of_their_mean_size": 2.5}}}, {"quantity": "the energy to take off AlX₃(g), in eV", "methods_and_checks": ["r²SCAN+rVV10. Each value is one local removal from the lowest structure that a search found, with ligands from within 5 Å. What stays behind was only relaxed, so a value is an upper bound, and can jump by several eV between members with the atom that was within reach and how well its hole heals. All the methods share those structures, so their agreement doesn't make such a jump a trend in etching. None has been checked against a measurement. RPBE, rev-vdW-DF2 and HSE06 are single points on the r²SCAN+rVV10 structures and lattice, and of those only rev-vdW-DF2 has dispersion. The cell keeps the untreated lattice, so a modified layer can be strained. Energies have no zero-point, thermal or spin–orbit terms, and none is a barrier."], "members": [{"member": "F", "note": "Bonds cut: 3 Al–N and 3 Al–F. It had 1 of its 3 ligands, and took 2 from other atoms.", "r²SCAN+rVV10": 8.42, "RPBE": 6.69, "rev-vdW-DF2": 7.66, "HSE06": 7.82}, {"member": "Cl", "note": "Bonds cut: 3 Al–N and 3 Al–Cl. It had 1 of its 3 ligands, and took 2 from other atoms.", "r²SCAN+rVV10": 7.48, "RPBE": 5.38, "rev-vdW-DF2": 6.83, "HSE06": 6.72}, {"member": "Br", "note": "Bonds cut: 3 Al–N and 4 Al–Br. It had 2 of its 3 ligands, and took 1 from other atoms.", "r²SCAN+rVV10": 7.22, "RPBE": 4.98, "rev-vdW-DF2": 6.59, "HSE06": 6.36}], "agreement": {"margin": 0.03, "all methods": {"on_each_member's_sign": {"agree": 3, "disagree": 0}, "on_each_pair's_order": {"agree": 3, "disagree": 0}}, "RPBE against r²SCAN+rVV10": {"on_each_member's_sign": {"agree": 3, "disagree": 0}, "on_each_pair's_order": {"agree": 3, "disagree": 0}, "mean_difference": -2.02, "mean_absolute_difference_as_percent_of_the_mean_size": 26.3, "mean_absolute_difference_in_changes_between_members_as_percent_of_their_mean_size": 42.5}, "rev-vdW-DF2 against r²SCAN+rVV10": {"on_each_member's_sign": {"agree": 3, "disagree": 0}, "on_each_pair's_order": {"agree": 3, "disagree": 0}, "mean_difference": -0.68, "mean_absolute_difference_as_percent_of_the_mean_size": 8.8, "mean_absolute_difference_in_changes_between_members_as_percent_of_their_mean_size": 10.8}, "HSE06 against r²SCAN+rVV10": {"on_each_member's_sign": {"agree": 3, "disagree": 0}, "on_each_pair's_order": {"agree": 3, "disagree": 0}, "mean_difference": -0.74, "mean_absolute_difference_as_percent_of_the_mean_size": 9.6, "mean_absolute_difference_in_changes_between_members_as_percent_of_their_mean_size": 21.7}}}]}